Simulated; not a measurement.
{"reaction": "SiHCl3 + SiH2I2 → SiCl3I + SiH3I", "what": "Exchange of ligands in the gas: H on Si changes places with I on the Si of SiH2I2.", "about": "One reaction of two uncharged molecules in the gas. The first is a precursor for atomic layer or chemical vapour deposition, a fragment of one or the product of its earlier exchanges, and the other a co-reactant, etchant, by-product or radical that it may meet. Such reactions run where doses overlap, and are only analogues of those on a surface. The reaction was listed by rule, so the same pair may react faster in another way, and its molecules may never have been made. Each is taken as a monomer, though some, such as BH3 and many of Al's, dimerise. Formulas show which atoms are joined, and no multiple bonds.", "method": {"program": "PySCF 2.15.1, in Gaussian basis sets with density fitting. Elements beyond Kr have scalar-relativistic core potentials, and lighter ones no relativity.", "search": "The learned potential OrbMol-v2 searched each molecule's shapes, conformers and spins. It sought the path from random guesses with the bonds half made, and by drawing the free molecules together, and followed each saddle down on both sides. Isomers of one complex are taken to interconvert freely.", "structures": "The lowest few forms of each molecule and the lowest path's saddles were relaxed in ωB97X-D3(BJ), in def2-TZVP with def2-SVP on C and H. So were that path's intermediates, and the reactants' complex and the deepest one where the potential binds them by over 34 kJ/mol, in one whole spin. That functional also gave the harmonic vibrations (by finite differences), the dipoles, the Mayer bond orders and the Hirshfeld charges, whose free atoms are spherical, spin-restricted Hartree–Fock ones.", "energies": "Single points on those structures in def2-TZVPD, with no counterpoise correction. ωB97M-V is the main method, and each molecule has the spin that is lowest in it. Open shells are unrestricted, and so is a singlet saddle, pair's complex or molecule with a partly filled d shell, where ωB97X-D3(BJ) finds that lower. Those states were tested for stability only in that functional, from which the others start. The d⁰ molecules of Cr, Ru and Os were tested too, unless a doubt says otherwise, but are taken as open shells only where all four functionals prefer that by 8 kJ/mol or more, since exact exchange favours it. Other singlet molecules are restricted and untested. r²SCAN has no exact exchange, and usually puts barriers too low. Spin–orbit coupling is left out, but for the levels of free O, OH and halogen atoms, which are from separate first-order PBE0 runs in our DFT code.", "CCSD(T)": "On restricted Hartree–Fock orbitals with a frozen core, in def2-TZVPP, plus MP2's change on going to def2-QZVPP. It isn't extrapolated to a complete basis. Transition metals' outer s and p shells, and the d shells of Ga to Br and In to I, are correlated in these valence bases with no counterpoise correction, which overbinds their saddles and complexes (by up to 26 kJ/mol, or 39%, in a few tests in MP2).", "thermal_terms": "Ideal gases at 1 bar, of rigid rotors with unscaled harmonic vibrations, each in one conformer. The entropy of modes under about 100 cm⁻¹ is damped by Grimme's formula. All the methods share these terms.", "rates": "Transition-state theory from the free reactants over each saddle, with Eckart's tunnelling. That is in series with their meeting, as hard spheres 5 Å across, and with the products' parting, by detailed balance with such a meeting (or for a single product, with its falling apart at kT/h). They're forward rates, in the limit of high pressure, with any complex in a steady state. An error of 10 kJ/mol changes one eightfold at 300 °C. The shared entropies' error can be tenfold too, and isn't in the spread."}, "known_errors": ["Against measurements on small molecules, ωB97M-V missed three of our five marks. Its reaction enthalpies are off by 7 kJ/mol on average (8%) in 27 cases with no transition metal, which passed, and by 20 (24%) in 14 with one, which missed. Its 16 rates of abstraction are off threefold on average, which passed. Its 12 other rates are off twentyfold, and their changes between like cases by 106%, which missed. The worst are its only two of transition metals: Ti(NMe2)4 with NH3 is ten million times too slow, for no known reason, and Fe(CO)4 with H2, which changes spin, 20,000 times too fast. Its 20 activation energies are off by 7 kJ/mol (42%), which missed. In that order CCSD(T), which lacks that Ti case, is off by 6%, 16%, elevenfold, eightfold and 21%. Four more cases have no calculated rate. Nearly all the rates are of silanes and germanes, and none is of Mo, W, Ru, Rh or Ir, nor of an exchange between centres, a silylation, an addition to an oxo or a transfer of O.", "In 47 random cases with a rate, most of them small, a separate search from other random starts gave one over ten times higher in 1 (2%), by 300,000 times, and over ten times lower in 2.", "DFT refines only the potential's lowest saddle for a stage, unless that fails. "], "molecules": {"SiHCl3": {"spin": "singlet", "reacting_bonds": ["Si–H 1.47 Å, order 0.94"], "charges_e": ["Si +0.35"], "dipole_D": 0.83, "symmetry_number": 3}, "SiH2I2": {"spin": "singlet", "reacting_bonds": ["Si–I 2.41 Å, order 1.18"], "charges_e": ["Si +0.24"], "dipole_D": 0.84, "symmetry_number": 2}, "SiCl3I": {"spin": "singlet", "reacting_bonds": ["Si–I 2.39 Å, order 1.24"], "charges_e": ["Si +0.29"], "dipole_D": 0.48, "symmetry_number": 3}, "SiH3I": {"spin": "singlet", "reacting_bonds": ["Si–H 1.48 Å, order 0.95"], "charges_e": ["Si +0.28"], "dipole_D": 1.18, "symmetry_number": 3}}, "reaction_enthalpy_at_298_K_kJ_mol": {"ωB97M-V": 7.6, "PW6B95-D3(BJ)": 8.8, "PBE0-D3(BJ)": 8.7, "r²SCAN-D4": 8.8, "CCSD(T)": 9.5, "range": "1.9 kJ/mol, 22% of their mean size", "signs": "agree"}, "of_which_zero_point_kJ_mol": -3.0, "reaction_entropy_at_298_K_J_mol_K": -5.9, "ωB97M-V_reaction_free_energy_at_1_bar_kJ_mol": {"100 °C": 9.8, "200 °C": 10.3, "300 °C": 10.8, "400 °C": 11.3}, "paths": [{"whole_spin": "singlet", "tries": 192, "path": "The lowest found. A lower one may exist.", "stages": [{"saddle_between": "the reactants' complex and the products' complex, by descents in DFT", "imaginary_mode_cm-1": "177i", "enthalpy_over_the_free_reactants_at_298_K_kJ_mol": {"ωB97M-V": 199.9, "PW6B95-D3(BJ)": 180.7, "PBE0-D3(BJ)": 175.9, "r²SCAN-D4": 182.0, "CCSD(T)": 204.1, "range": "28.2 kJ/mol, 15% of their mean size", "signs": "agree"}, "of_which_zero_point_kJ_mol": -0.5, "entropy_at_298_K_J_mol_K": -165.3, "parting": ["Si–H 1.60 Å, order 0.49", "Si–I 2.74 Å, order 0.65"], "forming": ["Si–I 2.74 Å, order 0.65", "Si–H 1.63 Å, order 0.43"], "other_bonds_between_the_two": ["Si–Si 2.96 Å, order 0.18"], "charge_on_the_first_reactants_atoms_e": -0.02, "structure_Å": "Cl 0.00 0.00 0.00; Si 0.77 1.76 0.78; H 1.76 1.63 -0.48; Cl -0.91 2.89 0.82; Cl 1.54 1.15 2.55; I 2.30 4.03 0.79; Si 3.35 1.96 -0.66; H 3.98 1.38 0.53; H 4.06 2.98 -1.45; I 3.21 0.15 -2.32"}]}], "rates": {"°C": [100, 200, 300, 400], "log10_rate_constant_cm3_per_molecule_and_s": {"ωB97M-V": [-43.1, -37.1, -33.2, -30.4], "PW6B95-D3(BJ)": [-40.4, -35.0, -31.5, -28.9], "PBE0-D3(BJ)": [-39.8, -34.5, -31.0, -28.6], "r²SCAN-D4": [-40.6, -35.2, -31.6, -29.0], "CCSD(T)": [-43.7, -37.6, -33.6, -30.8], "range": [3.9, 3.1, 2.6, 2.2]}, "ωB97M-V_log10_chance_per_collision": [-33.5, -27.6, -23.7, -20.9], "ωB97M-V_limited_at_300_°C_by": "a saddle", "ωB97M-V_tunnelling_factor_at_the_highest_saddle": [1.0, 1.0, 1.0, 1.0]}, "run_times": ["search over shapes, conformers and spins, with the learned potential OrbMol-v2, 4 runs (5 atoms): 12 to 15 s each on 4 vCPUs (AMD EPYC).", "ωB97X-D3(BJ) relaxations and vibrations, and single points in four functionals, in PySCF, 2 runs (5 atoms): 83 to 157 s each on 8 vCPUs (AMD EPYC, Intel Xeon).", "ωB97X-D3(BJ) relaxations and vibrations, and single points in four functionals, in PySCF, 2 runs (5 atoms): 50 to 118 s each on 4 vCPUs (AMD EPYC).", "search for a reaction's path, with the learned potential OrbMol-v2, 2 runs (10 atoms): 132 to 373 s each on 16 vCPUs (AMD EPYC, Intel Xeon).", "ωB97X-D3(BJ) saddle search and vibrations, and single points in four functionals, in PySCF (10 atoms): 3,344 s on 8 vCPUs (AMD EPYC).", "CCSD(T) in a triple-zeta basis, and MP2 in that and a quadruple-zeta one, in PySCF (10 atoms): 2,059 s on 32 vCPUs (AMD EPYC).", "CCSD(T) in a triple-zeta basis, and MP2 in that and a quadruple-zeta one, in PySCF, 2 runs (5 atoms): 39 to 143 s each on 4 vCPUs (AMD EPYC).", "CCSD(T) in a triple-zeta basis, and MP2 in that and a quadruple-zeta one, in PySCF, 2 runs (5 atoms): 122 to 537 s each on 8 vCPUs (AMD EPYC)."]}